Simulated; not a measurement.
{"series": "Adsorption of the compounds M(NMe2)4 on hydroxylated β-Ga₂O₃(010), with 5.8 terminal OH and 5.8 bridging OH per nm²", "what_changes": "the central atom M", "about": "These values are gathered from the members' own records, and the series may have further members that aren't given here. A pair of members is compared in the methods that have both. The methods disagree on it if two put it in opposite orders, each by more than any stated margin, and it's otherwise too close to tell if one is within that margin. Signs are counted likewise. A percentage is null where the mean size is within the margin. Agreement between methods doesn't show that they're right.", "quantities": [{"quantity": "adsorption energy, in eV", "methods_and_checks": ["Plane-wave PAW DFT, with one adsorbate in a periodic slab's cell. A learned potential proposed the poses, r²SCAN+rVV10 relaxed the best, and the other functionals took its lowest structure, which they relaxed again on metals and left as it was elsewhere, so another form may be lower in them. Each value is for the lowest structure found in which the adsorbate stays whole, counted from the clean slab and the free adsorbate, and is negative for binding. A member that reacted in every start, or in effect in its lowest structure, is missing. Reactions weren't searched for and no barrier was calculated, so a member with no remark on a lower product may be only metastable too. Members can also differ in their cell, as each one's coverage shows, and unlike surfaces in their slab's thickness and in how fully they're ended."], "members": [{"member": "Ti(NMe2)4", "note": "0.7 per nm²; Ti bonded to the surface's O at 2.10 Å, with 1 Ti–N bond much stretched; counted from a metastable form of the clean slab; the search also met a lower product of a reaction, at -1.65 eV in r²SCAN+rVV10; its class is unchecked against measurements; its own record has a doubt", "r²SCAN+rVV10": -1.34, "rev-vdW-DF2": -0.99, "RPBE-D3": -1.09, "HSE06-D3": -1.21, "ωB97M-V": -1.29}, {"member": "Zr(NMe2)4", "note": "0.7 per nm²; Zr bonded to the surface's O at 2.16 Å, hydrogen-bonded; counted from a metastable form of the clean slab; the search also met a lower product of a reaction, at -3.39 eV in r²SCAN+rVV10; its class is unchecked against measurements", "r²SCAN+rVV10": -1.92, "rev-vdW-DF2": -1.47, "RPBE-D3": -1.55, "HSE06-D3": -1.8, "ωB97M-V": -1.97}, {"member": "Sn(NMe2)4", "note": "0.7 per nm²; Sn bonded to the surface's O at 2.21 Å, hydrogen-bonded; counted from a metastable form of the clean slab; its class is unchecked against measurements", "r²SCAN+rVV10": -1.63, "rev-vdW-DF2": -1.24, "RPBE-D3": -1.2, "HSE06-D3": -1.44, "ωB97M-V": -1.54}, {"member": "Hf(NMe2)4", "note": "0.7 per nm²; Hf bonded to the surface's O at 2.14 Å, hydrogen-bonded; counted from a metastable form of the clean slab; the search also met a lower product of a reaction, at -3.25 eV in r²SCAN+rVV10; its class is unchecked against measurements", "r²SCAN+rVV10": -1.87, "rev-vdW-DF2": -1.43, "RPBE-D3": -1.48, "HSE06-D3": -1.76, "ωB97M-V": -1.94}], "agreement": {"margin": 0.05, "all methods": {"on_each_member's_sign": {"agree": 4, "disagree": 0}, "on_each_pair's_order": {"agree": 5, "disagree": 0, "too_close_to_tell": 1}}, "rev-vdW-DF2 against r²SCAN+rVV10": {"on_each_member's_sign": {"agree": 4, "disagree": 0}, "on_each_pair's_order": {"agree": 5, "disagree": 0, "too_close_to_tell": 1}, "mean_difference": 0.408, "mean_absolute_difference_as_percent_of_the_mean_size": 24.1, "mean_absolute_difference_in_changes_between_members_as_percent_of_their_mean_size": 17.7}, "RPBE-D3 against r²SCAN+rVV10": {"on_each_member's_sign": {"agree": 4, "disagree": 0}, "on_each_pair's_order": {"agree": 5, "disagree": 0, "too_close_to_tell": 1}, "mean_difference": 0.36, "mean_absolute_difference_as_percent_of_the_mean_size": 21.3, "mean_absolute_difference_in_changes_between_members_as_percent_of_their_mean_size": 28.3}, "HSE06-D3 against r²SCAN+rVV10": {"on_each_member's_sign": {"agree": 4, "disagree": 0}, "on_each_pair's_order": {"agree": 5, "disagree": 0, "too_close_to_tell": 1}, "mean_difference": 0.138, "mean_absolute_difference_as_percent_of_the_mean_size": 8.1, "mean_absolute_difference_in_changes_between_members_as_percent_of_their_mean_size": 12.6}, "ωB97M-V against r²SCAN+rVV10": {"on_each_member's_sign": {"agree": 4, "disagree": 0}, "on_each_pair's_order": {"agree": 5, "disagree": 0, "too_close_to_tell": 1}, "mean_difference": 0.005, "mean_absolute_difference_as_percent_of_the_mean_size": 3.8, "mean_absolute_difference_in_changes_between_members_as_percent_of_their_mean_size": 29.3}}}]}